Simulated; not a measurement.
{"material": "P4₂/mnm CoF₂(100) on F-43m BeSe(110)", "family": "junctions of semiconductors and insulators", "design": {"substrate": "BeSe", "film": "CoF2", "fit": 1}, "method": "One abrupt interface between two stoichiometric slabs in vacuum, at 0 K, with the film strained to the substrate. Indices are on the axes of each space group's standard setting. Each crystal was relaxed beforehand in r²SCAN+rVV10 in VASP. The learned potential PET-MAD ranked its faces and endings, and with D3 chose the arrangement, and but for magnetic metals and some other magnets set the film's thinning and inner displacements and each slab's far face, which DFT holds as they are. r²SCAN+rVV10 in our DFT code (PAW, 480 eV, dipole correction) relaxed up to 6 Å on each side of the interface, and the same atoms of each slab alone, for up to three pairs of endings. The values are those of the pair with the highest work of separation less the cost of its two cuts, which is the potential's less what the bare slabs gain in DFT. Band edges are those of the unstrained bulk crystals in HSE06, plus any spin–orbit shift from r²SCAN in VASP, lined up by the atoms' potentials in each slab's middle, and followed to the interface along any field there.", "check_against_measurements": {"summary": "The valence offsets were compared with published measurements on 103 pairs, whatever face was measured, and the conduction offsets on 40, many of them derived from measured gaps. They were 0.91 and 0.93 eV off (root mean square). Half of the valence offsets were within 0.38 eV, but 19 missed by over 1 eV, and the worst by 3.9 eV. Sorted afterwards, those with a face that is said to be made neutral by a partly filled plane, or with a warning of a field, did no better than predicting no change, and those with a gap of over 6 eV were about 1.2 eV off. The work and the dipole are unchecked. About a fifth of the library was added after this comparison: most of its magnets, ordered alloys and semimetals, every crystal of over 24 atoms, and those with Pr, Nd or a noble gas.", "properties": {"valence offset": {"bar": "missed, with a mean error in a change of 0.92 eV, against a bar of 0.35 and 1.76 for predicting no change", "least_change_taken_as_resolved": "0.95 eV"}, "conduction offset": {"bar": "missed, with a mean error in a change of 0.70 eV, against a bar of 0.35 and 1.42 for predicting no change", "least_change_taken_as_resolved": "0.95 eV"}}}, "known_limit": "Our DFT code often warns that a k-mesh, which is shifted off Γ, lacks the crystal's symmetry. For 107 bulk crystals with that warning, the HSE06 gaps were within 0.1 eV of VASP's. Its effect on the slabs is untested.", "warnings": ["HSE06 can miss a magnet's gap by over 1 eV. It makes those of iron(III)'s and chromium(III)'s oxides too wide, and those of manganese(II)'s compounds too narrow.", "Nothing tests how far the two crystals would react in time, or whether this interface could be grown. Other faces, endings or oxygen contents can give very different values."], "caution": "Some of these results are doubtful; see the notes after them.", "substrate": {"formula": "BeSe", "space_group": "F-43m", "lattice_lengths_A": [5.156, 5.156, 5.156], "face": "(110)", "cells_in_the_ending": 1, "outer_planes_before_relaxing": "BeSe, BeSe at 1.8 Å", "on_the_relaxed_bare_face": "each element's outermost atom lies at a depth of 0.0 Å for Se and 0.5 Å for Be", "hse06_gap_eV": 3.34, "r2scan_rvv10_gap_without_spin_orbit_coupling_eV": 3.06, "spin_orbit_coupling_included": true, "bare_ionisation_energy_eV": 6.39, "bare_electron_affinity_eV": 3.05}, "film": {"formula": "CoF2", "space_group": "P4_2/mnm", "lattice_lengths_A": [4.632, 4.632, 3.179], "face": "(100)", "cells_in_the_ending": 1, "outer_planes_before_relaxing": "F, Co at 0.9 Å, F at 1.8 Å, F at 2.3 Å", "on_the_relaxed_bare_face": "each element's outermost atom lies at a depth of 0.0 Å for F and 0.9 Å for Co", "space_group_note": "The group is that without the spins. The cell was relaxed in a magnetic order of lower symmetry.", "note": "The lattice lengths are the unstrained crystal's, and the bare levels the strained film's.", "hse06_gap_eV": 4.97, "r2scan_rvv10_gap_without_spin_orbit_coupling_eV": 1.71, "spin_orbit_coupling_included": false, "bare_ionisation_energy_eV": 8.02, "bare_electron_affinity_eV": 3.05}, "fit": "4 cells of CoF₂(100) on 3 of BeSe(110), with [001] along [1-1-2], in 56.4 Å² and 156 atoms; the film is strained by −0.7% and −3.6% in the plane and +3.3% along its normal", "values": {"valence_offset_eV": -2.57, "conduction_offset_eV": -0.94, "work_of_separation_J_per_m2": 1.13, "shortest_distance_across_A": 1.53, "interface_dipole_eV": -0.94, "alignment": "staggered (type II), with the lower conduction edge in CoF₂ and the higher valence edge in BeSe"}, "standard_errors": {}, "definitions": {"valence_offset_eV": "The film's valence edge less the substrate's.", "conduction_offset_eV": "The film's conduction edge less the substrate's.", "work_of_separation_J_per_m2": "The energy to part the interface into two relaxed slabs, with the film still strained.", "shortest_distance_across_A": "The shortest distance between an atom of the substrate and one of the film.", "interface_dipole_eV": "How far joining raises the film's levels against the substrate's, from where a common vacuum level puts them."}, "search": ["the learned potential PET-MAD, with D3's dispersion, relaxed 32 placings, and has a work of separation of 1.29 J/m² for this one", "BeSe ends, before relaxing and in one cell of its face, in BeSe, BeSe at 1.8 Å", "CoF₂ ends, before relaxing and in one cell of its face, in F, Co at 0.9 Å, F at 1.8 Å, F at 2.3 Å", "the potential has no spin, and was given Zn in place of Co"], "other_endings": [], "bonding": "shortest distance across 1.53 Å (F–Be, the film's atom first); contacts within 1.17 times their covalent radii and 0.7 Å of both atoms' shortest: F–Be 7.1 per nm² at 1.53–1.61 Å, Co–Se 7.1 per nm² at 2.40–2.81 Å", "magnetism": ["bulk CoF₂ is antiferromagnetic, with 2.7 µB on Co, which came lowest from 7 collinear starts in VASP's r²SCAN before it was relaxed; longer and non-collinear orders weren't tried, and the real crystal's may differ", "in our DFT code's spheres, which differ from VASP's, its magnetic atoms nearest the interface have 2.5 µB on Co, against 2.5 µB on Co at the bare face; inside the slab they have 2.6 µB on Co", "CoF₂'s cells are counted as magnetic ones, and its slab's moments needn't cancel", "with spins started as in the bulk, the joined cell has 0.0 µB, and its parts 0.0"], "moments_of_the_structures_atoms_bohr_magnetons": [0.0, 0.0, 0.0, 0.0, 0.0, 0.0, 0.0, 0.0, 0.0, 0.0, 0.0, 0.0, 0.0, 0.0, 0.0, 0.0, 0.01, 0.01, 0.0, 0.06, 0.0, 0.0, 0.0, 0.0, 0.0, 0.0, 0.0, 0.0, 0.0, 0.0, 0.0, 0.0, 0.0, 0.0, 0.0, 0.0, 0.0, 0.0, 0.0, 0.04, 0.0, 0.0, 0.0, 0.0, 0.0, 0.0, 0.0, 0.0, 0.0, 0.0, 0.0, 0.0, 0.0, 0.0, 0.0, 0.0, 0.0, 0.01, 0.0, 0.04, -0.1, -2.53, -0.01, 0.02, 2.58, 0.03, -0.02, -2.58, -0.02, 0.02, 2.58, 0.02, -0.02, -2.58, -0.02, 0.02, 2.58, 0.03, -0.02, -2.57, -0.02, 0.03, 2.53, 0.06, -0.1, -2.53, -0.01, 0.02, 2.58, 0.03, -0.02, -2.58, -0.02, 0.02, 2.58, 0.02, -0.02, -2.58, -0.02, 0.02, 2.57, 0.02, -0.02, -2.57, -0.04, 0.03, 2.51, 0.04, -0.1, -2.53, -0.01, 0.02, 2.58, 0.03, -0.02, -2.58, -0.02, 0.02, 2.58, 0.02, -0.02, -2.58, -0.02, 0.02, 2.58, 0.03, -0.02, -2.6, -0.03, 0.03, 2.52, 0.06, -0.1, -2.53, -0.01, 0.02, 2.58, 0.03, -0.02, -2.58, -0.02, 0.02, 2.58, 0.02, -0.02, -2.58, -0.02, 0.02, 2.57, 0.02, -0.03, -2.55, -0.03, 0.03, 2.5, 0.05], "structure": {"cell_A": [[3.645, 5.156, 0.0], [-7.291, 5.156, 0.0], [0.0, 0.0, 50.4]], "symbols": "Be Se Be Se Be Se Be Se Be Se Be Se Be Se Be Se Be Se Be Se Be Se Be Se Be Se Be Se Be Se Be Se Be Se Be Se Be Se Be Se Be Se Be Se Be Se Be Se Be Se Be Se Be Se Be Se Be Se Be Se F Co F F Co F F Co F F Co F F Co F F Co F F Co F F Co F F Co F F Co F F Co F F Co F F Co F F Co F F Co F F Co F F Co F F Co F F Co F F Co F F Co F F Co F F Co F F Co F F Co F F Co F F Co F F Co F F Co F F Co F F Co F F Co F", "substrate_atoms": 60, "positions_from_the_learned_potential_A": [[-1.82, 7.36, 7.47], [-3.64, 6.36, 6.92], [-3.64, 5.17, 8.8], [-5.47, 3.87, 8.86], [-1.82, 7.73, 10.69], [-3.64, 6.44, 10.66], [-3.65, 5.16, 12.49], [-5.47, 3.87, 12.49], [-1.82, 7.73, 14.31], [-3.65, 6.44, 14.31], [-3.65, 5.16, 16.13], [-5.47, 3.87, 16.13], [-1.82, 7.73, 17.95], [-3.65, 6.44, 17.95], [-3.64, 5.12, 19.77], [-1.83, 9.0, 19.8], [-1.78, 7.65, 21.63], [-3.63, 6.38, 21.59], [-3.72, 5.13, 23.46], [-1.88, 8.96, 23.61], [-5.47, 7.36, 7.47], [0.0, 1.21, 6.92], [0.0, 0.01, 8.8], [1.82, 3.87, 8.86], [-5.47, 7.73, 10.69], [0.0, 1.28, 10.66], [-7.29, 5.16, 12.49], [1.82, 3.87, 12.49], [1.82, 2.58, 14.31], [0.0, 1.29, 14.31], [0.0, 0.0, 16.13], [1.82, 3.87, 16.13], [-5.47, 7.73, 17.95], [0.0, 1.29, 17.95], [-3.64, 10.3, 19.76], [1.83, 3.87, 19.77], [-5.41, 7.69, 21.56], [0.0, 1.33, 21.49], [0.02, 0.09, 23.28], [2.05, 3.73, 23.42], [-1.82, 2.21, 7.47], [0.0, 6.36, 6.92], [0.0, 5.17, 8.8], [-1.82, 3.87, 8.86], [-1.82, 2.57, 10.69], [0.0, 6.44, 10.66], [0.0, 5.16, 12.49], [-1.82, 3.87, 12.49], [-1.82, 2.58, 14.31], [0.0, 6.44, 14.31], [0.0, 5.16, 16.13], [-1.82, 3.87, 16.13], [-1.82, 2.58, 17.95], [0.0, 6.44, 17.95], [-0.01, 5.18, 19.8], [-1.82, 3.86, 19.76], [-1.91, 2.5, 21.55], [-0.01, 6.38, 21.61], [0.13, 4.47, 24.18], [-1.93, 3.78, 23.4], [2.07, 3.84, 43.48], [2.49, 5.48, 42.53], [0.7, 4.81, 41.68], [-3.82, 9.94, 40.95], [-0.29, 5.51, 40.1], [1.39, 6.25, 39.21], [2.3, 3.67, 38.58], [2.45, 5.5, 37.69], [0.82, 4.72, 36.75], [-3.73, 9.87, 36.24], [-0.28, 5.5, 35.3], [1.35, 6.28, 34.36], [2.26, 3.7, 33.85], [2.45, 5.5, 32.9], [0.82, 4.72, 31.96], [-3.73, 9.87, 31.45], [-0.28, 5.5, 30.51], [1.41, 6.26, 29.61], [2.31, 3.58, 28.97], [2.57, 5.41, 28.2], [0.82, 4.85, 27.44], [-3.74, 9.67, 26.57], [-3.97, 8.03, 25.38], [0.18, 5.93, 24.63], [-1.57, 6.41, 43.48], [-1.16, 8.06, 42.53], [-2.95, 7.39, 41.68], [-0.18, 7.36, 40.95], [-3.93, 8.08, 40.1], [-2.25, 8.83, 39.21], [-1.34, 6.25, 38.58], [-1.19, 8.08, 37.69], [-2.82, 7.3, 36.75], [-0.09, 7.3, 36.24], [-3.93, 8.08, 35.3], [-2.3, 8.86, 34.36], [-1.39, 6.28, 33.85], [-1.19, 8.08, 32.9], [-2.82, 7.3, 31.96], [-0.09, 7.3, 31.45], [-3.93, 8.08, 30.51], [-2.33, 8.86, 29.53], [-1.3, 6.24, 28.83], [-1.23, 8.14, 28.1], [-2.68, 7.22, 26.89], [0.03, 7.52, 26.63], [-0.58, 5.71, 26.43], [0.04, 1.03, 24.47], [0.25, 1.26, 43.48], [0.66, 2.9, 42.53], [-1.12, 2.23, 41.68], [-5.64, 7.36, 40.95], [-2.11, 2.93, 40.1], [-0.43, 3.67, 39.21], [0.48, 1.1, 38.58], [0.63, 2.92, 37.69], [-1.0, 2.14, 36.75], [-5.55, 7.3, 36.24], [-2.1, 2.92, 35.3], [-0.48, 3.7, 34.36], [0.44, 1.13, 33.85], [0.63, 2.92, 32.9], [-1.0, 2.14, 31.96], [-5.55, 7.3, 31.45], [-2.1, 2.92, 30.51], [-0.48, 3.68, 29.51], [0.55, 1.1, 28.94], [0.63, 2.91, 28.01], [-1.0, 1.98, 27.08], [-5.46, 7.24, 26.54], [-5.85, 5.47, 25.69], [-0.02, 3.69, 25.49], [-3.4, 3.84, 43.48], [-2.98, 5.48, 42.53], [-4.77, 4.81, 41.68], [-2.0, 4.78, 40.95], [-5.75, 5.51, 40.1], [-4.07, 6.25, 39.21], [-3.17, 3.67, 38.58], [-3.02, 5.5, 37.69], [-4.64, 4.72, 36.75], [-1.91, 4.72, 36.24], [-5.75, 5.5, 35.3], [-4.12, 6.28, 34.36], [-3.21, 3.7, 33.85], [-3.02, 5.5, 32.9], [-4.64, 4.72, 31.96], [-1.91, 4.72, 31.45], [-5.75, 5.5, 30.51], [-4.08, 6.27, 29.58], [-3.24, 3.71, 29.05], [-3.11, 5.53, 28.1], [-4.75, 4.77, 27.16], [-2.09, 4.61, 26.66], [-1.95, 2.78, 25.54], [-3.84, 6.02, 24.71]], "relaxed_positions_A": [[-1.82, 7.36, 7.47], [-3.64, 6.36, 6.92], [-3.64, 5.17, 8.8], [-5.47, 3.87, 8.86], [-1.82, 7.73, 10.69], [-3.64, 6.44, 10.66], [-3.65, 5.16, 12.49], [-5.47, 3.87, 12.49], [-1.82, 7.73, 14.31], [-3.65, 6.44, 14.31], [-3.65, 5.16, 16.13], [-5.47, 3.87, 16.13], [-1.82, 7.73, 17.95], [-3.65, 6.44, 17.95], [-3.64, 5.12, 19.75], [-1.83, 9.01, 19.81], [-1.79, 7.61, 21.54], [-3.65, 6.39, 21.6], [-3.69, 5.16, 23.47], [-1.9, 8.97, 23.68], [-5.47, 7.36, 7.47], [0.0, 1.21, 6.92], [0.0, 0.01, 8.8], [1.82, 3.87, 8.86], [-5.47, 7.73, 10.69], [0.0, 1.28, 10.66], [-7.29, 5.16, 12.49], [1.82, 3.87, 12.49], [1.82, 2.58, 14.31], [0.0, 1.29, 14.31], [0.0, 0.0, 16.13], [1.82, 3.87, 16.13], [-5.47, 7.73, 17.95], [0.0, 1.29, 17.95], [-3.65, 10.3, 19.75], [1.82, 3.87, 19.77], [-5.43, 7.7, 21.55], [0.0, 1.33, 21.52], [-0.04, 0.12, 23.32], [2.03, 3.72, 23.44], [-1.82, 2.21, 7.47], [0.0, 6.36, 6.92], [0.0, 5.17, 8.8], [-1.82, 3.87, 8.86], [-1.82, 2.57, 10.69], [0.0, 6.44, 10.66], [0.0, 5.16, 12.49], [-1.82, 3.87, 12.49], [-1.82, 2.58, 14.31], [0.0, 6.44, 14.31], [0.0, 5.16, 16.13], [-1.82, 3.87, 16.13], [-1.82, 2.58, 17.95], [0.0, 6.44, 17.95], [-0.01, 5.18, 19.79], [-1.82, 3.87, 19.75], [-1.91, 2.52, 21.52], [-0.01, 6.38, 21.62], [0.11, 4.5, 24.1], [-1.92, 3.8, 23.37], [2.09, 3.82, 43.46], [2.5, 5.47, 42.51], [0.71, 4.8, 41.66], [-3.81, 9.93, 40.93], [-0.27, 5.49, 40.07], [1.41, 6.24, 39.18], [2.32, 3.66, 38.56], [2.47, 5.49, 37.66], [0.84, 4.71, 36.72], [-3.72, 9.86, 36.21], [-0.27, 5.49, 35.27], [1.36, 6.27, 34.33], [2.27, 3.69, 33.82], [2.47, 5.49, 32.88], [0.84, 4.71, 31.94], [-3.72, 9.86, 31.43], [-0.27, 5.49, 30.49], [1.45, 6.24, 29.62], [2.33, 3.58, 28.97], [2.57, 5.42, 28.14], [0.8, 4.84, 27.5], [-3.75, 9.71, 26.58], [-3.92, 8.05, 25.39], [0.21, 5.96, 24.6], [-1.56, 6.4, 43.46], [-1.14, 8.04, 42.51], [-2.93, 7.38, 41.66], [-0.16, 7.35, 40.93], [-3.92, 8.07, 40.07], [-2.24, 8.82, 39.18], [-1.33, 6.24, 38.56], [-1.18, 8.07, 37.66], [-2.81, 7.28, 36.72], [-0.07, 7.28, 36.21], [-3.91, 8.07, 35.27], [-2.28, 8.85, 34.33], [-1.37, 6.27, 33.82], [-1.18, 8.07, 32.88], [-2.81, 7.28, 31.94], [-0.07, 7.28, 31.43], [-3.91, 8.07, 30.49], [-2.29, 8.83, 29.57], [-1.31, 6.22, 28.88], [-1.22, 8.13, 28.07], [-2.71, 7.24, 26.96], [0.01, 7.49, 26.65], [-0.54, 5.63, 26.36], [-0.02, 1.06, 24.54], [0.26, 1.25, 43.46], [0.68, 2.89, 42.51], [-1.11, 2.22, 41.66], [-5.63, 7.35, 40.93], [-2.09, 2.92, 40.07], [-0.41, 3.66, 39.18], [0.49, 1.08, 38.56], [0.64, 2.91, 37.66], [-0.98, 2.13, 36.72], [-5.54, 7.28, 36.21], [-2.09, 2.91, 35.27], [-0.46, 3.69, 34.33], [0.45, 1.12, 33.82], [0.64, 2.91, 32.88], [-0.98, 2.13, 31.94], [-5.54, 7.28, 31.43], [-2.09, 2.91, 30.49], [-0.45, 3.66, 29.53], [0.58, 1.08, 28.95], [0.66, 2.88, 27.99], [-1.0, 2.02, 27.15], [-5.46, 7.24, 26.54], [-5.78, 5.42, 25.61], [-0.08, 3.74, 25.51], [-3.38, 3.82, 43.46], [-2.97, 5.47, 42.51], [-4.76, 4.8, 41.66], [-1.98, 4.77, 40.93], [-5.74, 5.49, 40.07], [-4.06, 6.24, 39.18], [-3.15, 3.66, 38.56], [-3.0, 5.49, 37.66], [-4.63, 4.71, 36.72], [-1.89, 4.71, 36.21], [-5.73, 5.49, 35.27], [-4.11, 6.27, 34.33], [-3.2, 3.69, 33.82], [-3.0, 5.49, 32.88], [-4.63, 4.71, 31.94], [-1.89, 4.71, 31.43], [-5.73, 5.49, 30.49], [-4.06, 6.26, 29.62], [-3.25, 3.73, 29.07], [-3.12, 5.54, 28.07], [-4.76, 4.78, 27.2], [-2.14, 4.61, 26.64], [-1.98, 2.84, 25.56], [-3.83, 6.05, 24.74]], "largest_force_eV_per_A": 0.054}, "notes_on_the_results": {"warnings": ["CoF₂'s d shells can be filled in several ways of nearly equal energy, and no lower one was sought, in the bulk or in a slab. Its gap and the work are less sure for that.", "The joined cell has rearranged, moving an atom of F in CoF₂ by 2.9 Å, and another search could end elsewhere.", "The crystals have begun to react or mix, and the values include that. These atoms have lost at least half of their shortest bonds to their own crystal, and are bonded to the other: 2 F of CoF₂ (from Co to Be)."]}, "run_times": ["structure search with the learned potential PET-MAD and D3 (156 atoms): 411 s on 16 vCPUs (AMD EPYC).", "r²SCAN+rVV10 potentials and edges of a bulk crystal in our DFT code, 2 runs (2 to 6 atoms): 5 to 6 s each on 16 vCPUs (AMD EPYC, Intel Xeon).", "HSE06 band edges of a bulk crystal in our DFT code, 2 runs (2 to 6 atoms): 8 to 9 s each on 16 vCPUs (AMD EPYC).", "r²SCAN+rVV10 relaxation of a slab in our DFT code, 3 runs (60 to 156 atoms): 62 to 1,431 s each on 16 vCPUs (AMD EPYC, Intel Xeon).", "r²SCAN+rVV10 single point of a slab in our DFT code (156 atoms): 786 s on 60 vCPUs (Intel Xeon).", "r²SCAN+rVV10 single point of a slab in our DFT code, 2 runs (60 to 96 atoms): 49 to 738 s each on 16 vCPUs (Intel Xeon)."]}